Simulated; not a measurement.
{"material": "Pmc2₁ InGaN₂(110) [wurtzite (10-10)] on Cmcm BaPdS₂(010)", "family": "junctions of semiconductors and insulators", "design": {"substrate": "BaPdS2", "film": "InGaN2", "fit": 1}, "method": "One abrupt interface between two stoichiometric slabs in vacuum, at 0 K, with the film strained to the substrate. Indices are on the axes of each space group's standard setting. Each crystal was relaxed beforehand in r²SCAN+rVV10 in VASP. The learned potential PET-MAD ranked its faces and endings, and with D3 chose the arrangement, and but for magnetic metals and some other magnets set the film's thinning and inner displacements and each slab's far face, which DFT holds as they are. r²SCAN+rVV10 in our DFT code (PAW, 480 eV, dipole correction) relaxed up to 6 Å on each side of the interface, and the same atoms of each slab alone, for up to three pairs of endings. The values are those of the pair with the highest work of separation less the cost of its two cuts, which is the potential's less what the bare slabs gain in DFT. Band edges are those of the unstrained bulk crystals in HSE06, plus any spin–orbit shift from r²SCAN in VASP, lined up by the atoms' potentials in each slab's middle, and followed to the interface along any field there.", "check_against_measurements": {"summary": "The valence offsets were compared with published measurements on 103 pairs, whatever face was measured, and the conduction offsets on 40, many of them derived from measured gaps. They were 0.91 and 0.93 eV off (root mean square). Half of the valence offsets were within 0.38 eV, but 19 missed by over 1 eV, and the worst by 3.9 eV. Sorted afterwards, those with a face that is said to be made neutral by a partly filled plane, or with a warning of a field, did no better than predicting no change, and those with a gap of over 6 eV were about 1.2 eV off. The work and the dipole are unchecked. About a fifth of the library was added after this comparison: most of its magnets, ordered alloys and semimetals, every crystal of over 24 atoms, and those with Pr, Nd or a noble gas.", "properties": {"valence offset": {"bar": "missed, with a mean error in a change of 0.92 eV, against a bar of 0.35 and 1.76 for predicting no change", "least_change_taken_as_resolved": "0.95 eV"}, "conduction offset": {"bar": "missed, with a mean error in a change of 0.70 eV, against a bar of 0.35 and 1.42 for predicting no change", "least_change_taken_as_resolved": "0.95 eV"}}}, "warnings": ["InGaN₂ is a small ordered cell, which stands for a crystal whose mixed atoms are usually disordered. Its gap and band edges may differ from a random one's by a few tenths of an eV.", "Nothing tests how far the two crystals would react in time, or whether this interface could be grown. Other faces, endings or oxygen contents can give very different values."], "substrate": {"formula": "BaPdS2", "space_group": "Cmcm", "lattice_lengths_A": [6.777, 10.667, 5.605], "face": "(010)", "cells_in_the_ending": 1, "outer_planes_before_relaxing": "Ba, S₂ at 0.6 Å, Pd₂ at 1.6 Å, S₂ at 2.6 Å", "on_the_relaxed_bare_face": "each element's outermost atom lies at a depth of 0.0 Å for Ba, 0.4 Å for S and 1.4 Å for Pd", "hse06_gap_eV": 1.2, "r2scan_rvv10_gap_without_spin_orbit_coupling_eV": 0.33, "spin_orbit_coupling_included": true, "bare_ionisation_energy_eV": 4.15, "bare_electron_affinity_eV": 2.95}, "film": {"formula": "InGaN2", "space_group": "Pmc2_1", "lattice_lengths_A": [3.341, 5.848, 5.45], "face": "(110)", "cells_in_the_ending": 1, "outer_planes_before_relaxing": "InGaN₂, InGaN₂ at 1.0 Å, InGaN₂ at 3.0 Å", "on_the_relaxed_bare_face": "each element's outermost atom lies at a depth of 0.0 Å for N, 0.1 Å for In and 0.3 Å for Ga", "note": "The lattice lengths are the unstrained crystal's, and the bare levels the strained film's.", "hse06_gap_eV": 1.59, "r2scan_rvv10_gap_without_spin_orbit_coupling_eV": 0.82, "spin_orbit_coupling_included": true, "bare_ionisation_energy_eV": 5.98, "bare_electron_affinity_eV": 4.38}, "fit": "1 cell of InGaN₂(110) on 1 of BaPdS₂(010), with [001] along [001], in 38.0 Å² and 104 atoms; the film is strained by +2.9% and +0.6% in the plane and −1.1% along its normal", "values": {"valence_offset_eV": 0.0, "conduction_offset_eV": 0.4, "work_of_separation_J_per_m2": 1.55, "shortest_distance_across_A": 2.61, "interface_dipole_eV": 1.83, "alignment": "between types I and II, as the two valence edges are nearly level"}, "standard_errors": {}, "definitions": {"valence_offset_eV": "The film's valence edge less the substrate's.", "conduction_offset_eV": "The film's conduction edge less the substrate's.", "work_of_separation_J_per_m2": "The energy to part the interface into two relaxed slabs, with the film still strained.", "shortest_distance_across_A": "The shortest distance between an atom of the substrate and one of the film.", "interface_dipole_eV": "How far joining raises the film's levels against the substrate's, from where a common vacuum level puts them."}, "search": ["the learned potential PET-MAD, with D3's dispersion, relaxed 32 placings, and has a work of separation of 1.54 J/m² for this one", "BaPdS₂ ends, before relaxing and in one cell of its face, in Ba, S₂ at 0.6 Å, Pd₂ at 1.6 Å, S₂ at 2.6 Å", "InGaN₂ ends, before relaxing and in one cell of its face, in InGaN₂, InGaN₂ at 1.0 Å, InGaN₂ at 3.0 Å", "InGaN₂'s indices are on its ordered cell's axes, and its (110) is the (10-10) face of its parent wurtzite"], "other_endings": [], "bonding": "shortest distance across 2.61 Å (Ga–S, the film's atom first); contacts within 1.17 times their covalent radii and 0.7 Å of both atoms' shortest: Ga–S 2.6 per nm² at 2.61 Å, In–S 2.6 per nm² at 2.61 Å, N–Ba 5.3 per nm² at 2.66–2.70 Å, Ga–Ba 2.6 per nm² at 3.10 Å", "structure": {"cell_A": [[5.605, 0.0, 0.0], [0.0, 6.777, 0.0], [0.0, 0.0, 60.48]], "symbols": "Ba S S Pd Pd S S Ba Ba S S Pd Pd S S Ba Ba S S Pd Pd S S Ba Ba S S Pd Pd S S Ba Ba S S Pd Pd S S Ba N In Ga N N Ga In N N In Ga N N Ga In N N In Ga N N Ga In N N In Ga N N Ga In N N In Ga N N Ga In N N In Ga N N Ga In N N In Ga N N Ga In N N In Ga N N Ga In N", "substrate_atoms": 40, "positions_from_the_learned_potential_A": [[1.4, 3.39, 6.6], [4.2, 1.62, 6.94], [4.2, 5.17, 6.94], [2.81, 0.01, 7.99], [5.6, 0.01, 7.99], [1.4, 5.17, 9.06], [1.4, 1.62, 9.06], [4.21, 3.39, 9.64], [1.4, 0.0, 11.76], [4.2, 5.0, 12.34], [4.2, 1.78, 12.34], [2.8, 3.39, 13.37], [0.0, 3.39, 13.37], [1.4, 1.78, 14.4], [1.4, 5.0, 14.4], [4.2, 0.0, 14.97], [1.4, 3.39, 17.1], [4.2, 1.61, 17.67], [4.2, 5.17, 17.67], [2.8, 0.0, 18.7], [0.0, 0.0, 18.7], [1.4, 5.17, 19.73], [1.4, 1.61, 19.73], [4.2, 3.39, 20.31], [1.4, 0.0, 22.43], [4.2, 5.0, 23.01], [4.2, 1.78, 23.01], [2.8, 3.39, 24.03], [0.0, 3.39, 24.03], [1.4, 1.78, 25.06], [1.4, 5.0, 25.06], [4.2, 0.0, 25.64], [1.43, 3.41, 27.75], [4.19, 1.55, 28.32], [4.19, 5.14, 28.31], [2.79, 6.73, 29.42], [5.58, 6.73, 29.43], [1.39, 5.17, 30.55], [1.39, 1.58, 30.39], [4.32, 3.37, 30.89], [1.06, 4.79, 53.85], [4.62, 4.84, 53.77], [4.62, 1.51, 53.57], [0.81, 1.63, 53.88], [3.62, 3.07, 53.13], [1.63, 3.15, 53.07], [1.65, 6.65, 53.09], [3.84, 6.66, 52.95], [1.09, 3.1, 51.1], [4.5, 3.18, 51.05], [4.5, 6.62, 51.01], [0.85, 6.72, 51.03], [3.65, 1.4, 50.22], [1.66, 1.48, 50.15], [1.67, 4.95, 50.15], [3.87, 5.0, 50.09], [1.08, 1.43, 48.26], [4.49, 1.49, 48.23], [4.49, 4.94, 48.2], [0.86, 5.03, 48.15], [3.66, 6.5, 47.34], [1.68, 6.59, 47.29], [1.68, 3.26, 47.25], [3.89, 3.32, 47.22], [1.08, 6.54, 45.39], [4.49, 6.6, 45.36], [4.49, 3.28, 45.33], [0.86, 3.36, 45.28], [3.66, 4.83, 44.47], [1.68, 4.92, 44.42], [1.68, 1.59, 44.38], [3.89, 1.65, 44.35], [1.08, 4.88, 42.52], [4.49, 4.93, 42.49], [4.49, 1.61, 42.46], [0.86, 1.7, 42.41], [3.66, 3.16, 41.6], [1.68, 3.25, 41.55], [1.68, 6.7, 41.51], [3.89, 6.76, 41.49], [1.08, 3.21, 39.65], [4.49, 3.27, 39.62], [4.49, 6.72, 39.59], [0.86, 0.03, 39.54], [3.66, 1.49, 38.73], [1.68, 1.58, 38.68], [1.68, 5.03, 38.64], [3.89, 5.09, 38.62], [1.08, 1.53, 36.78], [4.48, 1.55, 36.74], [4.48, 5.06, 36.74], [0.86, 5.12, 36.66], [3.66, 6.58, 35.84], [1.7, 6.68, 35.82], [1.68, 3.35, 35.77], [3.88, 3.42, 35.86], [1.06, 6.63, 33.93], [4.46, 6.66, 33.78], [4.44, 3.38, 34.0], [0.83, 3.45, 33.72], [3.65, 4.86, 33.02], [1.77, 5.04, 33.08], [1.75, 1.63, 32.95], [3.86, 1.79, 33.06]], "relaxed_positions_A": [[1.4, 3.39, 6.6], [4.2, 1.62, 6.94], [4.2, 5.17, 6.94], [2.81, 0.01, 7.99], [5.6, 0.01, 7.99], [1.4, 5.17, 9.06], [1.4, 1.62, 9.06], [4.21, 3.39, 9.64], [1.4, 0.0, 11.76], [4.2, 5.0, 12.34], [4.2, 1.78, 12.34], [2.8, 3.39, 13.37], [0.0, 3.39, 13.37], [1.4, 1.78, 14.4], [1.4, 5.0, 14.4], [4.2, 0.0, 14.97], [1.4, 3.39, 17.1], [4.2, 1.61, 17.67], [4.2, 5.17, 17.67], [2.8, 0.0, 18.7], [0.0, 0.0, 18.7], [1.4, 5.17, 19.73], [1.4, 1.61, 19.73], [4.2, 3.39, 20.31], [1.4, 0.0, 22.43], [4.2, 5.0, 23.01], [4.2, 1.78, 23.01], [2.8, 3.39, 24.03], [0.0, 3.39, 24.03], [1.4, 1.78, 25.06], [1.4, 5.0, 25.06], [4.2, 0.0, 25.64], [1.43, 3.42, 27.78], [4.19, 1.54, 28.32], [4.2, 5.15, 28.31], [2.8, 6.73, 29.4], [5.59, 6.73, 29.4], [1.39, 5.19, 30.53], [1.4, 1.57, 30.37], [4.34, 3.37, 30.92], [1.05, 4.78, 53.85], [4.62, 4.84, 53.77], [4.62, 1.51, 53.57], [0.8, 1.63, 53.88], [3.62, 3.07, 53.13], [1.62, 3.14, 53.07], [1.65, 6.65, 53.09], [3.83, 6.66, 52.95], [1.08, 3.1, 51.1], [4.49, 3.17, 51.05], [4.5, 6.62, 51.01], [0.85, 6.72, 51.03], [3.65, 1.4, 50.22], [1.66, 1.48, 50.15], [1.66, 4.94, 50.15], [3.87, 5.0, 50.09], [1.08, 1.43, 48.26], [4.48, 1.49, 48.23], [4.48, 4.94, 48.2], [0.85, 5.03, 48.15], [3.66, 6.49, 47.34], [1.68, 6.58, 47.28], [1.68, 3.26, 47.25], [3.88, 3.32, 47.22], [1.08, 6.54, 45.39], [4.48, 6.6, 45.36], [4.48, 3.27, 45.33], [0.85, 3.36, 45.28], [3.66, 4.83, 44.47], [1.68, 4.92, 44.42], [1.68, 1.59, 44.38], [3.88, 1.65, 44.35], [1.08, 4.87, 42.52], [4.48, 4.93, 42.49], [4.48, 1.61, 42.46], [0.85, 1.69, 42.41], [3.66, 3.16, 41.6], [1.68, 3.25, 41.55], [1.68, 6.7, 41.51], [3.88, 6.76, 41.49], [1.08, 3.21, 39.65], [4.48, 3.26, 39.62], [4.48, 6.72, 39.59], [0.85, 0.03, 39.54], [3.66, 1.49, 38.73], [1.68, 1.58, 38.68], [1.68, 5.03, 38.64], [3.88, 5.09, 38.62], [1.08, 1.53, 36.77], [4.48, 1.55, 36.75], [4.48, 5.06, 36.74], [0.85, 5.12, 36.65], [3.66, 6.57, 35.83], [1.69, 6.68, 35.82], [1.68, 3.35, 35.77], [3.87, 3.42, 35.86], [1.05, 6.63, 33.93], [4.46, 6.66, 33.78], [4.44, 3.37, 34.01], [0.82, 3.44, 33.71], [3.64, 4.85, 33.02], [1.77, 5.04, 33.11], [1.75, 1.63, 32.96], [3.86, 1.79, 33.05]], "largest_force_eV_per_A": 0.062}, "run_times": ["structure search with the learned potential PET-MAD and D3 (104 atoms): 176 s on 16 vCPUs (AMD EPYC).", "r²SCAN+rVV10 potentials and edges of a bulk crystal in our DFT code, 2 runs (8 atoms): 4 to 9 s each on 16 vCPUs (AMD EPYC, Intel Xeon).", "HSE06 band edges of a bulk crystal in our DFT code, 2 runs (8 atoms): 12 to 22 s each on 16 vCPUs (AMD EPYC).", "r²SCAN+rVV10 relaxation of a slab in our DFT code, 3 runs (40 to 104 atoms): 58 to 293 s each on 16 vCPUs (AMD EPYC).", "r²SCAN+rVV10 single point of a slab in our DFT code, 3 runs (40 to 104 atoms): 22 to 147 s each on 16 vCPUs (AMD EPYC)."]}